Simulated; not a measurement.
{"series": "Adsorption of the compounds MH4 on bare β-Si₃N₄(0001)", "what_changes": "the central atom M", "about": "These values are gathered from the members' own records, and the series may have further members that aren't given here. A pair of members is compared in the methods that have both. The methods disagree on it if two put it in opposite orders, each by more than any stated margin, and it's otherwise too close to tell if one is within that margin. Signs are counted likewise. A percentage is null where the mean size is within the margin. Agreement between methods doesn't show that they're right.", "quantities": [{"quantity": "adsorption energy, in eV", "methods_and_checks": ["Plane-wave PAW DFT, with one adsorbate in a periodic slab's cell. A learned potential proposed the poses, r²SCAN+rVV10 relaxed the best, and the other functionals took its lowest structure, which they relaxed again on metals and left as it was elsewhere, so another form may be lower in them. Each value is for the lowest structure found in which the adsorbate stays whole, counted from the clean slab and the free adsorbate, and is negative for binding. A member that reacted in every start, or in effect in its lowest structure, is missing. Reactions weren't searched for and no barrier was calculated, so a member with no remark on a lower product may be only metastable too. Members can also differ in their cell, as each one's coverage shows, and unlike surfaces in their slab's thickness and in how fully they're ended."], "members": [{"member": "CH4", "note": "0.7 per nm²; C partly bonded to the surface's Si at 2.33 Å; counted from a metastable form of the clean slab; the search also met a lower product of a reaction, at -1.89 eV in r²SCAN+rVV10; its class is unchecked against measurements", "r²SCAN+rVV10": -0.4, "rev-vdW-DF2": -0.29, "RPBE-D3": -0.25, "HSE06-D3": -0.45, "ωB97M-V": -0.41}, {"member": "SiH4", "note": "0.7 per nm²; H bonded to the surface's Si at 1.64 Å; counted from a metastable form of the clean slab; the search also met a lower product of a reaction, at -3.94 eV in r²SCAN+rVV10; its class is unchecked against measurements", "r²SCAN+rVV10": -0.98, "rev-vdW-DF2": -0.9, "RPBE-D3": -0.84, "HSE06-D3": -1.09, "ωB97M-V": -0.97}, {"member": "GeH4", "note": "0.7 per nm²; H bonded to the surface's Si at 1.64 Å; counted from a metastable form of the clean slab; the search also met a lower product of a reaction, at -3.44 eV in r²SCAN+rVV10; its class is unchecked against measurements", "r²SCAN+rVV10": -0.99, "rev-vdW-DF2": -0.92, "RPBE-D3": -0.87, "HSE06-D3": -1.11, "ωB97M-V": -0.97}], "agreement": {"margin": 0.05, "all methods": {"on_each_member's_sign": {"agree": 3, "disagree": 0}, "on_each_pair's_order": {"agree": 2, "disagree": 0, "too_close_to_tell": 1}}, "rev-vdW-DF2 against r²SCAN+rVV10": {"on_each_member's_sign": {"agree": 3, "disagree": 0}, "on_each_pair's_order": {"agree": 2, "disagree": 0, "too_close_to_tell": 1}, "mean_difference": 0.0867, "mean_absolute_difference_as_percent_of_the_mean_size": 11.0, "mean_absolute_difference_in_changes_between_members_as_percent_of_their_mean_size": 6.8}, "RPBE-D3 against r²SCAN+rVV10": {"on_each_member's_sign": {"agree": 3, "disagree": 0}, "on_each_pair's_order": {"agree": 2, "disagree": 0, "too_close_to_tell": 1}, "mean_difference": 0.137, "mean_absolute_difference_as_percent_of_the_mean_size": 17.3, "mean_absolute_difference_in_changes_between_members_as_percent_of_their_mean_size": 5.1}, "HSE06-D3 against r²SCAN+rVV10": {"on_each_member's_sign": {"agree": 3, "disagree": 0}, "on_each_pair's_order": {"agree": 2, "disagree": 0, "too_close_to_tell": 1}, "mean_difference": -0.0933, "mean_absolute_difference_as_percent_of_the_mean_size": 11.8, "mean_absolute_difference_in_changes_between_members_as_percent_of_their_mean_size": 11.9}, "ωB97M-V against r²SCAN+rVV10": {"on_each_member's_sign": {"agree": 3, "disagree": 0}, "on_each_pair's_order": {"agree": 2, "disagree": 0, "too_close_to_tell": 1}, "mean_difference": 0.00667, "mean_absolute_difference_as_percent_of_the_mean_size": 1.7, "mean_absolute_difference_in_changes_between_members_as_percent_of_their_mean_size": 5.1}}}]}